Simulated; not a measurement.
{"formula": "YSbF8", "space_group": "P2_1/m", "property": "effective masses", "method": {"name": "r²SCAN without spin–orbit coupling or phonons, as the bare bands' conductivity masses, averaged over each edge's carriers at 300 K", "program": "The DFT code and BoltzTraP2 26.3.1", "known_error": "We have no test on bands as narrow as its holes', whose masses depend strongly on the functional, and whose real carriers often hop as small polarons, while in our tests the electrons' masses of 12 semiconductors were 8% off HSE06's."}, "notes": ["A carrier's mass is the harmonic mean over directions.", "The distance to the next band is the least at one k-point, among the states within 0.1 eV of the edge.", "Values are capped at 50 mₑ. A heavier mass is only rough, and the interpolation's noise can make it far too light.", "The remaining notes are on the crystal's structure and ground state.", "The gap of a halide in r²SCAN is typically 25 to 35% too narrow, by our tests."], "structure": {"cell": {"a": 6.247, "b": 6.484, "c": 6.937, "beta": 105.78}, "sites": [["Y", "2e", 0.0824, 0.25, 0.4239], ["Sb", "2e", 0.698, 0.25, 0.8095], ["F", "2e", 0.459, 0.25, 0.9197], ["F", "2e", 0.4968, 0.25, 0.5494], ["F", "2e", 0.887, 0.25, 0.0783], ["F", "2e", 0.9689, 0.25, 0.733], ["F", "4f", 0.1949, 0.5294, 0.5999], ["F", "4f", 0.2749, 0.0414, 0.2087]], "relaxed_in": "r²SCAN", "starting_structure": "a guess, made by putting other elements into another crystal's structure, and relaxing or resizing it with learned potentials"}, "values": {"electron_mass_mₑ": 0.95, "electron_masses_by_direction_mₑ": {"along b": 0.79, "at 19° from c": 0.93, "at 19° from the normal to the bc plane": 1.2}, "electron_density_of_states_mass_mₑ": 0.93, "effective_density_of_conduction_states_at_300_K_per_cm3": 2.3e+19, "conduction_bottom_at": "Γ", "distance_to_the_next_conduction_band_eV": 0.79, "hole_mass_mₑ": 17, "hole_masses_by_direction_mₑ": {"along a": 8.7, "along b": 18, "normal to the ab plane": "over 50"}, "hole_density_of_states_mass_mₑ": 17, "effective_density_of_valence_states_at_300_K_per_cm3": 1.8e+21, "valence_top_at": "Γ", "distance_to_the_next_valence_band_eV": 0.0}, "ground_state": {"method": "r²SCAN", "program": "dft", "energy_above_hull_meV_per_atom": 0, "magnetic_order": "none"}, "notes_on_the_results": {"notes": ["Holes, whose edge lies at Γ: 8.73 mₑ along a, 18.1 along b and 390 normal to the ab plane, with a harmonic mean of 17.4. Their density-of-states mass, with all bands and valleys, is 17.2 mₑ. At the edge's own wavevector, the next band lies 0.17 eV lower. Among the states within 0.1 eV of the edge, that vertical distance falls to zero."]}, "run_times": {"this_property": ["r²SCAN single point with band energies, 5 runs (20 atoms, 36 k-points): from 9 s (bands at 63 k-points) to 16 s (bands at 320 k-points) on 16 vCPUs (AMD EPYC), summing to 68 s.", "BoltzTraP2, band interpolation and Boltzmann transport (20 atoms, 7 bands, 402 irreducible k-points): 7 s on 4 vCPUs (Intel Xeon).", "Together these used 19 vCPU-minutes."]}}